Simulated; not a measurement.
{"material": "P-4m2 AlInP₂(112) [zincblende (110)] on P-3m1 SnSe₂(0001)", "family": "junctions of semiconductors and insulators", "design": {"substrate": "SnSe2", "film": "AlInP2", "fit": 1}, "method": "One abrupt interface between two stoichiometric slabs in vacuum, at 0 K, with the film strained to the substrate. Indices are on the axes of each space group's standard setting. Each crystal was relaxed beforehand in r²SCAN+rVV10 in VASP. The learned potential PET-MAD ranked its faces and endings, and with D3 chose the arrangement, and but for magnetic metals and some other magnets set the film's thinning and inner displacements and each slab's far face, which DFT holds as they are. r²SCAN+rVV10 in our DFT code (PAW, 480 eV, dipole correction) relaxed up to 6 Å on each side of the interface, and the same atoms of each slab alone, for up to three pairs of endings. The values are those of the pair with the highest work of separation less the cost of its two cuts, which is the potential's less what the bare slabs gain in DFT. Band edges are those of the unstrained bulk crystals in HSE06, plus any spin–orbit shift from r²SCAN in VASP, lined up by the atoms' potentials in each slab's middle, and followed to the interface along any field there.", "check_against_measurements": {"summary": "The valence offsets were compared with published measurements on 103 pairs, whatever face was measured, and the conduction offsets on 40, many of them derived from measured gaps. They were 0.91 and 0.93 eV off (root mean square). Half of the valence offsets were within 0.38 eV, but 19 missed by over 1 eV, and the worst by 3.9 eV. Sorted afterwards, those with a face that is said to be made neutral by a partly filled plane, or with a warning of a field, did no better than predicting no change, and those with a gap of over 6 eV were about 1.2 eV off. The work and the dipole are unchecked. About a fifth of the library was added after this comparison: most of its magnets, ordered alloys and semimetals, every crystal of over 24 atoms, and those with Pr, Nd or a noble gas.", "properties": {"valence offset": {"bar": "missed, with a mean error in a change of 0.92 eV, against a bar of 0.35 and 1.76 for predicting no change", "least_change_taken_as_resolved": "0.95 eV"}, "conduction offset": {"bar": "missed, with a mean error in a change of 0.70 eV, against a bar of 0.35 and 1.42 for predicting no change", "least_change_taken_as_resolved": "0.95 eV"}}}, "warnings": ["AlInP₂ is a small ordered cell, which stands for a crystal whose mixed atoms are usually disordered. Its gap and band edges may differ from a random one's by a few tenths of an eV.", "Nothing tests how far the two crystals would react in time, or whether this interface could be grown. Other faces, endings or oxygen contents can give very different values."], "substrate": {"formula": "SnSe2", "space_group": "P-3m1", "lattice_lengths_A": [3.835, 3.835, 6.22], "face": "(0001)", "cells_in_the_ending": 1, "outer_planes_before_relaxing": "Se, Sn at 1.6 Å", "on_the_relaxed_bare_face": "each element's outermost atom lies at a depth of 0.0 Å for Se and 1.6 Å for Sn", "hse06_gap_eV": 1.27, "r2scan_rvv10_gap_without_spin_orbit_coupling_eV": 0.89, "spin_orbit_coupling_included": true, "bare_ionisation_energy_eV": 6.45, "bare_electron_affinity_eV": 5.19}, "film": {"formula": "AlInP2", "space_group": "P-4m2", "lattice_lengths_A": [4.0, 4.0, 5.688], "face": "(112)", "cells_in_the_ending": 1, "outer_planes_before_relaxing": "AlInP₂, AlInP₂ at 2.1 Å", "on_the_relaxed_bare_face": "each element's outermost atom lies at a depth of 0.0 Å for P, 0.6 Å for In and 0.7 Å for Al", "note": "The lattice lengths are the unstrained crystal's, and the bare levels the strained film's.", "hse06_gap_eV": 2.19, "r2scan_rvv10_gap_without_spin_orbit_coupling_eV": 1.84, "spin_orbit_coupling_included": true, "bare_ionisation_energy_eV": 5.89, "bare_electron_affinity_eV": 3.7}, "fit": "3 cells of AlInP₂(112) on 11 of SnSe₂(0001), with [20-1] along [5-4-10], in 140.1 Å² and 240 atoms; the film is strained by +4.6% and −1.6% in the plane and −0.3% along its normal", "values": {"valence_offset_eV": 0.06, "conduction_offset_eV": 0.98, "work_of_separation_J_per_m2": 0.29, "shortest_distance_across_A": 2.25, "interface_dipole_eV": -0.5, "alignment": "between types I and II, as the two valence edges are nearly level"}, "standard_errors": {}, "definitions": {"valence_offset_eV": "The film's valence edge less the substrate's.", "conduction_offset_eV": "The film's conduction edge less the substrate's.", "work_of_separation_J_per_m2": "The energy to part the interface into two relaxed slabs, with the film still strained.", "shortest_distance_across_A": "The shortest distance between an atom of the substrate and one of the film.", "interface_dipole_eV": "How far joining raises the film's levels against the substrate's, from where a common vacuum level puts them."}, "search": ["the learned potential PET-MAD, with D3's dispersion, relaxed 32 placings, and has a work of separation of 0.35 J/m² for this one", "SnSe₂ ends, before relaxing and in one cell of its face, in Se, Sn at 1.6 Å", "AlInP₂ ends, before relaxing and in one cell of its face, in AlInP₂, AlInP₂ at 2.1 Å", "AlInP₂'s indices are on its ordered cell's axes, and its (112) is the (110) face of its parent zincblende"], "other_endings": [], "bonding": "shortest distance across 2.25 Å (P–Se, the film's atom first); contacts within 1.17 times their covalent radii and 0.7 Å of both atoms' shortest: P–Se 2.1 per nm² at 2.25–2.35 Å, Al–Se 2.1 per nm² at 2.39–2.81 Å, In–Se 2.1 per nm² at 2.60–2.93 Å", "structure": {"cell_A": [[-1.917, 9.962, 0.0], [-13.421, -3.321, 0.0], [0.0, 0.0, 53.76]], "symbols": "Se Sn Se Se Sn Se Se Sn Se Se Sn Se Se Sn Se Se Sn Se Se Sn Se Se Sn Se Se Sn Se Se Sn Se Se Sn Se Se Sn Se Se Sn Se Se Sn Se Se Sn Se Se Sn Se Se Sn Se Se Sn Se Se Sn Se Se Sn Se Se Sn Se Se Sn Se Se Sn Se Se Sn Se Se Sn Se Se Sn Se Se Sn Se Se Sn Se Se Sn Se Se Sn Se Se Sn Se Se Sn Se Se Sn Se Se Sn Se Se Sn Se Se Sn Se Se Sn Se Se Sn Se Se Sn Se Se Sn Se Se Sn Se Se Sn Se Se Sn Se Se Sn Se P In Al P P In Al P P In Al P P In Al P P In Al P P In Al P P In Al P P In Al P P In Al P P In Al P P In Al P P In Al P P In Al P P In Al P P In Al P P In Al P P In Al P P In Al P P In Al P P In Al P P In Al P P In Al P P In Al P P In Al P P In Al P P In Al P P In Al P", "substrate_atoms": 132, "positions_from_the_learned_potential_A": [[-9.58, 1.11, 6.69], [-11.5, 0.0, 8.25], [-11.5, 2.22, 9.83], [-9.59, 1.11, 12.86], [-11.5, -0.0, 14.44], [-11.5, 2.21, 16.01], [-9.59, 1.11, 19.08], [-11.5, -0.0, 20.66], [-11.5, 2.21, 22.23], [-9.51, 1.0, 25.03], [-11.35, 0.0, 26.7], [-11.52, 2.25, 28.08], [-11.5, 4.43, 6.69], [-13.41, 3.32, 8.25], [-13.42, 5.54, 9.83], [-11.5, 4.43, 12.86], [-13.42, 3.32, 14.44], [-13.42, 5.53, 16.01], [-11.5, 4.43, 19.08], [-13.42, 3.32, 20.66], [-13.42, 5.53, 22.23], [-11.4, 4.57, 25.17], [-13.27, 3.15, 26.33], [-13.29, 5.43, 28.99], [-5.74, 1.11, 6.69], [-7.66, 0.0, 8.25], [-7.66, 2.22, 9.83], [-5.75, 1.11, 12.86], [-7.67, -0.0, 14.44], [-7.67, 2.21, 16.01], [-5.75, 1.11, 19.08], [-7.67, -0.0, 20.66], [-7.67, 2.21, 22.23], [-5.78, 1.28, 25.22], [-7.65, 0.02, 26.75], [-7.83, 2.14, 28.35], [-7.66, 4.43, 6.69], [-9.58, 3.32, 8.25], [-9.58, 5.54, 9.83], [-7.67, 4.43, 12.86], [-9.59, 3.32, 14.44], [-9.59, 5.53, 16.01], [-7.67, 4.43, 19.08], [-9.59, 3.32, 20.66], [-9.59, 5.53, 22.23], [-7.43, 4.35, 25.12], [-9.47, 3.24, 26.5], [-9.07, 5.19, 28.3], [-9.58, 7.75, 6.69], [-11.5, 6.64, 8.25], [-9.58, -1.1, 9.83], [-9.59, 7.75, 12.86], [-11.5, 6.64, 14.44], [-9.59, -1.11, 16.01], [-9.59, 7.75, 19.08], [-11.5, 6.64, 20.66], [-9.59, -1.11, 22.23], [-9.68, 7.82, 25.16], [-11.36, 6.63, 27.2], [-9.54, -0.78, 28.61], [-1.91, 1.11, 6.69], [-3.83, 0.0, 8.25], [-3.83, 2.22, 9.83], [-1.92, 1.11, 12.86], [-3.83, -0.0, 14.44], [-3.83, 2.21, 16.01], [-1.92, 1.11, 19.08], [-3.83, -0.0, 20.66], [-3.83, 2.21, 22.23], [-1.69, 0.97, 25.65], [-3.94, -0.13, 26.28], [-3.75, 1.97, 28.53], [-3.83, 4.43, 6.69], [-5.74, 3.32, 8.25], [-5.75, 5.54, 9.83], [-3.83, 4.43, 12.86], [-5.75, 3.32, 14.44], [-5.75, 5.53, 16.01], [-3.83, 4.43, 19.08], [-5.75, 3.32, 20.66], [-5.75, 5.53, 22.23], [-3.85, 4.42, 25.53], [-5.72, 3.33, 27.17], [-5.82, 5.23, 29.29], [-5.74, 7.75, 6.69], [-7.66, 6.64, 8.25], [-5.75, -1.1, 9.83], [-5.75, 7.75, 12.86], [-7.67, 6.64, 14.44], [-5.75, -1.11, 16.01], [-5.75, 7.75, 19.08], [-7.67, 6.64, 20.66], [-5.75, -1.11, 22.23], [-5.67, 7.65, 24.92], [-7.7, 6.67, 26.31], [-5.41, -1.32, 28.17], [-11.5, -2.21, 6.69], [-13.41, -3.32, 8.25], [-13.42, -1.1, 9.83], [-11.5, -2.21, 12.86], [0.0, 0.0, 14.44], [-13.42, -1.11, 16.01], [-11.5, -2.21, 19.08], [0.0, 0.0, 20.66], [-13.42, -1.11, 22.23], [-11.57, -2.32, 25.57], [-15.13, 6.52, 27.42], [-13.26, -0.95, 28.7], [-13.41, 1.11, 6.69], [-1.91, 3.32, 8.25], [-1.91, 5.54, 9.83], [-13.42, 1.11, 12.86], [-1.92, 3.32, 14.44], [-1.92, 5.53, 16.01], [-13.42, 1.11, 19.08], [-1.92, 3.32, 20.66], [-1.92, 5.53, 22.23], [-13.53, 0.87, 25.16], [-1.99, 3.37, 27.0], [-1.55, 5.61, 28.5], [-1.91, 7.75, 6.69], [-3.83, 6.64, 8.25], [-3.83, 8.86, 9.83], [-1.92, 7.75, 12.86], [-3.83, 6.64, 14.44], [-3.83, 8.86, 16.01], [-1.92, 7.75, 19.08], [-3.83, 6.64, 20.66], [-3.83, 8.86, 22.23], [-1.89, 7.88, 25.57], [-3.88, 6.68, 27.21], [-3.76, 9.24, 29.17], [-11.02, 3.36, 47.07], [-2.63, 6.43, 46.44], [-9.31, 4.81, 46.37], [-9.68, 7.07, 46.93], [-12.74, 6.34, 44.89], [-12.33, 3.8, 44.91], [-10.73, 7.65, 44.89], [-9.28, 0.07, 44.74], [-9.39, 7.17, 42.93], [-14.12, 6.84, 42.79], [-2.25, 6.27, 42.82], [-11.08, 3.11, 42.77], [-14.33, 2.45, 40.92], [-10.74, 7.65, 40.83], [-12.31, 3.76, 40.83], [-12.81, 6.15, 40.75], [-10.98, 3.27, 38.92], [-2.27, 6.26, 38.83], [-14.07, 6.8, 38.83], [-9.46, 6.97, 38.75], [-12.74, 6.3, 36.92], [-12.34, 3.76, 36.84], [-10.72, 7.62, 36.84], [-9.3, 0.04, 36.75], [-9.38, 7.14, 34.96], [-14.11, 6.79, 34.86], [-2.24, 6.2, 34.83], [-11.03, 3.05, 34.81], [-14.27, 2.35, 32.93], [-10.72, 7.67, 32.88], [-12.22, 3.68, 32.87], [-12.73, 6.05, 32.87], [-11.08, 3.4, 30.88], [-10.42, 0.92, 30.79], [-13.95, 6.59, 30.98], [-9.63, 7.08, 30.74], [-5.91, 1.14, 47.07], [-10.94, 0.89, 46.44], [-4.19, 2.59, 46.37], [-4.56, 4.86, 46.93], [-7.63, 4.13, 44.89], [-7.21, 1.59, 44.91], [-5.61, 5.44, 44.89], [-6.08, 7.82, 44.74], [-4.28, 4.96, 42.93], [-9.01, 4.62, 42.79], [-10.56, 0.73, 42.82], [-5.97, 0.9, 42.77], [-9.22, 0.23, 40.92], [-5.62, 5.44, 40.83], [-7.2, 1.55, 40.83], [-7.7, 3.93, 40.75], [-5.87, 1.05, 38.92], [-10.58, 0.72, 38.83], [-8.96, 4.58, 38.83], [-4.35, 4.75, 38.75], [-7.63, 4.09, 36.92], [-7.23, 1.54, 36.84], [-5.61, 5.4, 36.84], [-6.11, 7.79, 36.75], [-4.27, 4.91, 34.93], [-8.98, 4.59, 34.82], [-10.59, 0.69, 34.85], [-5.94, 0.88, 34.77], [-9.26, 0.22, 32.95], [-5.7, 5.43, 32.91], [-7.26, 1.55, 32.88], [-7.74, 3.94, 32.69], [-6.17, 1.1, 30.89], [-5.77, -1.36, 31.05], [-9.19, 4.79, 30.96], [-4.34, 4.65, 30.89], [-2.71, 8.89, 47.07], [-5.82, -1.32, 46.44], [-12.5, -2.94, 46.37], [-12.87, -0.68, 46.93], [-2.51, 1.91, 44.89], [-4.02, 9.34, 44.91], [-13.92, -0.1, 44.89], [-14.39, 2.28, 44.74], [-12.59, -0.58, 42.93], [-3.89, 2.41, 42.79], [-7.36, 8.48, 42.82], [-2.77, 8.65, 42.77], [-6.02, 7.98, 40.92], [-13.93, -0.1, 40.83], [-4.0, 9.3, 40.83], [-2.58, 1.72, 40.75], [-2.67, 8.8, 38.92], [-7.39, 8.47, 38.83], [-3.85, 2.37, 38.83], [-12.65, -0.78, 38.75], [-2.52, 1.87, 36.92], [-4.04, 9.29, 36.84], [-13.92, -0.13, 36.84], [-14.42, 2.25, 36.75], [-12.62, -0.63, 34.89], [-3.86, 2.37, 34.81], [-7.38, 8.46, 34.85], [-2.76, 8.59, 34.74], [-6.07, 7.96, 32.9], [-13.91, -0.19, 32.73], [-4.09, 9.28, 32.89], [-2.61, 1.68, 32.65], [-2.66, 8.76, 31.06], [-2.29, 6.21, 30.95], [-4.17, 2.23, 30.93], [-12.34, -0.96, 30.79]], "relaxed_positions_A": [[-9.58, 1.11, 6.69], [-11.5, 0.0, 8.25], [-11.5, 2.22, 9.83], [-9.59, 1.11, 12.86], [-11.5, 0.0, 14.44], [-11.5, 2.21, 16.01], [-9.59, 1.11, 19.08], [-11.5, 0.0, 20.66], [-11.5, 2.21, 22.23], [-9.57, 1.0, 25.16], [-11.49, 0.03, 26.79], [-11.55, 2.25, 28.21], [-11.5, 4.43, 6.69], [-13.41, 3.32, 8.25], [-13.42, 5.54, 9.83], [-11.5, 4.43, 12.86], [-13.42, 3.32, 14.44], [-13.42, 5.53, 16.01], [-11.5, 4.43, 19.08], [-13.42, 3.32, 20.66], [-13.42, 5.53, 22.23], [-11.46, 4.57, 25.27], [-13.36, 3.17, 26.49], [-13.29, 5.5, 29.03], [-5.74, 1.11, 6.69], [-7.66, 0.0, 8.25], [-7.66, 2.22, 9.83], [-5.75, 1.11, 12.86], [-7.67, 0.0, 14.44], [-7.67, 2.21, 16.01], [-5.75, 1.11, 19.08], [-7.67, 0.0, 20.66], [-7.67, 2.21, 22.23], [-5.86, 1.28, 25.28], [-7.71, 0.03, 26.88], [-7.82, 2.2, 28.42], [-7.66, 4.43, 6.69], [-9.58, 3.32, 8.25], [-9.58, 5.54, 9.83], [-7.67, 4.43, 12.86], [-9.59, 3.32, 14.44], [-9.59, 5.53, 16.01], [-7.67, 4.43, 19.08], [-9.59, 3.32, 20.66], [-9.59, 5.53, 22.23], [-7.48, 4.33, 25.19], [-9.52, 3.27, 26.6], [-9.16, 5.26, 28.35], [-9.58, 7.75, 6.69], [-11.5, 6.64, 8.25], [-9.58, -1.1, 9.83], [-9.59, 7.75, 12.86], [-11.5, 6.64, 14.44], [-9.59, -1.11, 16.01], [-9.59, 7.75, 19.08], [-11.5, 6.64, 20.66], [-9.59, -1.11, 22.23], [-9.71, 7.89, 25.21], [-11.43, 6.67, 27.17], [-9.6, -0.8, 28.69], [-1.91, 1.11, 6.69], [-3.83, 0.0, 8.25], [-3.83, 2.22, 9.83], [-1.92, 1.11, 12.86], [-3.83, 0.0, 14.44], [-3.83, 2.21, 16.01], [-1.92, 1.11, 19.08], [-3.83, 0.0, 20.66], [-3.83, 2.21, 22.23], [-1.75, 0.75, 25.55], [-4.01, -0.14, 26.32], [-3.81, 1.92, 28.51], [-3.83, 4.43, 6.69], [-5.74, 3.32, 8.25], [-5.75, 5.54, 9.83], [-3.83, 4.43, 12.86], [-5.75, 3.32, 14.44], [-5.75, 5.53, 16.01], [-3.83, 4.43, 19.08], [-5.75, 3.32, 20.66], [-5.75, 5.53, 22.23], [-3.93, 4.45, 25.52], [-5.68, 3.32, 27.21], [-5.82, 5.22, 29.33], [-5.74, 7.75, 6.69], [-7.66, 6.64, 8.25], [-5.75, -1.1, 9.83], [-5.75, 7.75, 12.86], [-7.67, 6.64, 14.44], [-5.75, -1.11, 16.01], [-5.75, 7.75, 19.08], [-7.67, 6.64, 20.66], [-5.75, -1.11, 22.23], [-5.77, 7.63, 24.98], [-7.78, 6.64, 26.37], [-5.46, -1.32, 28.21], [-11.5, -2.21, 6.69], [-13.41, -3.32, 8.25], [-13.42, -1.1, 9.83], [-11.5, -2.21, 12.86], [0.0, 0.0, 14.44], [-13.42, -1.11, 16.01], [-11.5, -2.21, 19.08], [0.0, 0.0, 20.66], [-13.42, -1.11, 22.23], [-11.7, -2.29, 25.63], [-15.22, 6.6, 27.53], [-13.46, -0.87, 28.84], [-13.41, 1.11, 6.69], [-1.91, 3.32, 8.25], [-1.91, 5.54, 9.83], [-13.42, 1.11, 12.86], [-1.92, 3.32, 14.44], [-1.92, 5.53, 16.01], [-13.42, 1.11, 19.08], [-1.92, 3.32, 20.66], [-1.92, 5.53, 22.23], [-13.4, 1.03, 25.04], [-1.91, 3.26, 26.8], [-1.66, 5.6, 28.54], [-1.91, 7.75, 6.69], [-3.83, 6.64, 8.25], [-3.83, 8.86, 9.83], [-1.92, 7.75, 12.86], [-3.83, 6.64, 14.44], [-3.83, 8.86, 16.01], [-1.92, 7.75, 19.08], [-3.83, 6.64, 20.66], [-3.83, 8.86, 22.23], [-1.91, 7.93, 25.65], [-3.87, 6.67, 27.25], [-3.81, 9.15, 29.23], [-11.0, 3.35, 47.14], [-2.61, 6.42, 46.5], [-9.29, 4.8, 46.44], [-9.66, 7.07, 46.99], [-12.72, 6.34, 44.95], [-12.31, 3.79, 44.97], [-10.71, 7.64, 44.95], [-9.26, 0.06, 44.8], [-9.38, 7.17, 42.99], [-14.1, 6.83, 42.86], [-2.23, 6.26, 42.88], [-11.06, 3.11, 42.83], [-14.31, 2.44, 40.98], [-10.72, 7.64, 40.89], [-12.29, 3.76, 40.89], [-12.79, 6.14, 40.81], [-10.96, 3.26, 38.98], [-2.26, 6.25, 38.89], [-14.06, 6.79, 38.9], [-9.44, 6.96, 38.81], [-12.72, 6.29, 36.98], [-12.33, 3.75, 36.9], [-10.7, 7.61, 36.9], [-9.28, 0.03, 36.81], [-9.36, 7.14, 35.02], [-14.1, 6.79, 34.92], [-2.22, 6.2, 34.88], [-11.0, 3.05, 34.88], [-14.25, 2.34, 32.99], [-10.71, 7.67, 32.94], [-12.21, 3.67, 32.94], [-12.72, 6.04, 32.94], [-11.04, 3.39, 30.95], [-10.37, 0.91, 30.84], [-13.93, 6.63, 31.04], [-9.6, 7.07, 30.8], [-5.89, 1.14, 47.14], [-10.92, 0.89, 46.5], [-4.18, 2.59, 46.44], [-4.54, 4.85, 46.99], [-7.61, 4.12, 44.95], [-7.2, 1.58, 44.97], [-5.6, 5.43, 44.95], [-6.06, 7.81, 44.8], [-4.26, 4.95, 42.99], [-8.99, 4.62, 42.86], [-10.54, 0.73, 42.88], [-5.95, 0.89, 42.83], [-9.2, 0.23, 40.98], [-5.61, 5.43, 40.89], [-7.18, 1.54, 40.89], [-7.68, 3.93, 40.81], [-5.85, 1.05, 38.98], [-10.56, 0.72, 38.89], [-8.94, 4.58, 38.9], [-4.33, 4.75, 38.81], [-7.61, 4.08, 36.98], [-7.21, 1.54, 36.9], [-5.59, 5.4, 36.9], [-6.09, 7.78, 36.81], [-4.25, 4.91, 34.98], [-8.96, 4.6, 34.89], [-10.59, 0.68, 34.92], [-5.9, 0.87, 34.84], [-9.25, 0.23, 33.03], [-5.66, 5.42, 32.93], [-7.23, 1.53, 32.97], [-7.7, 3.93, 32.78], [-6.21, 1.11, 30.95], [-5.77, -1.34, 31.12], [-9.19, 4.79, 31.11], [-4.29, 4.65, 30.9], [-2.7, 8.88, 47.14], [-5.81, -1.33, 46.5], [-12.48, -2.95, 46.44], [-12.85, -0.68, 46.99], [-2.5, 1.91, 44.95], [-4.0, 9.33, 44.97], [-13.9, -0.1, 44.95], [-14.37, 2.28, 44.8], [-12.57, -0.58, 42.99], [-3.88, 2.4, 42.86], [-7.34, 8.47, 42.88], [-2.76, 8.64, 42.83], [-6.0, 7.98, 40.98], [-13.91, -0.1, 40.89], [-3.99, 9.29, 40.89], [-2.57, 1.71, 40.81], [-2.65, 8.8, 38.98], [-7.37, 8.46, 38.89], [-3.83, 2.36, 38.9], [-12.64, -0.79, 38.81], [-2.5, 1.87, 36.98], [-4.02, 9.28, 36.9], [-13.9, -0.14, 36.9], [-14.4, 2.24, 36.81], [-12.61, -0.64, 34.95], [-3.82, 2.36, 34.85], [-7.35, 8.45, 34.9], [-2.74, 8.59, 34.8], [-6.05, 7.96, 32.94], [-13.87, -0.21, 32.77], [-4.08, 9.29, 32.94], [-2.6, 1.69, 32.67], [-2.64, 8.77, 31.12], [-2.23, 6.24, 30.99], [-4.18, 2.22, 30.92], [-12.27, -0.96, 30.86]], "largest_force_eV_per_A": 0.045}, "run_times": ["structure search with the learned potential PET-MAD and D3 (240 atoms): 560 s on 16 vCPUs (AMD EPYC).", "r²SCAN+rVV10 potentials and edges of a bulk crystal in our DFT code, 2 runs (3 to 4 atoms): 5 s each on 16 vCPUs (AMD EPYC, Intel Xeon).", "HSE06 band edges of a bulk crystal in our DFT code, 2 runs (3 to 4 atoms): 6 to 7 s each on 16 vCPUs (AMD EPYC).", "r²SCAN+rVV10 relaxation of a slab in our DFT code, 3 runs (108 to 240 atoms): 85 to 1,451 s each on 16 vCPUs (AMD EPYC, Intel Xeon).", "r²SCAN+rVV10 single point of a slab in our DFT code, 3 runs (108 to 240 atoms): 52 to 353 s each on 16 vCPUs (AMD EPYC, Intel Xeon)."]}